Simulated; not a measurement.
{"formula": "Ba2Zn5Sn", "space_group": "Cmcm", "property": "plasma frequency and Fermi velocity", "method": {"name": "r²SCAN", "program": "The DFT code and BoltzTraP2 26.3.1", "known_error": "In our tests on 28 metals, its plasma frequencies missed the measured ones by 13% in the median and were mostly too high, most of all in the magnets Fe and FeSn, at 1.7 and 2.6 times the measured."}, "notes": ["BoltzTraP2 interpolated the bands from 1672 irreducible k-points. The sums over the Fermi surface are at 300 K, without spin–orbit coupling. The plasma frequency is Drude's, unscreened. All electrons are taken to have one mean free path λ, which isn't calculated. Correlations that make electrons heavier are left out.", "These are the figures of the magnetic order that is given, and can change much with that order."], "caution": "The crystal's structure or ground state is in some doubt; see the notes after the results.", "structure": {"cell": {"a": 4.888, "b": 17.349, "c": 9.409}, "sites": [["Ba", "4a", 0, 0, 0], ["Ba", "4c", 0, 0.2107, 0.25], ["Zn", "4c", 0, 0.4039, 0.25], ["Zn", "8f", 0, 0.1848, 0.6102], ["Zn", "8f", 0, 0.3461, 0.5059], ["Sn", "4c", 0, 0.5636, 0.25]], "relaxed_in": "r²SCAN", "starting_structure": "a guess, made by putting other elements into a structure that a learned potential had relaxed, and scaling its cell"}, "values": {"plasma_frequency_eV": 2.48, "rms_fermi_velocity_1e5_m_per_s": 3.23, "resistivity_times_mean_free_path_1e-16_ohm_m2": 29.2, "lowest_plasma_frequency_eV": 2.15, "highest_plasma_frequency_eV": 2.85, "resistivity_times_mean_free_path_along_best_axis_1e-16_ohm_m2": 23.0, "resistivity_times_mean_free_path_along_worst_axis_1e-16_ohm_m2": 38.3, "spin_polarisation_of_current_percent": -1}, "ground_state": {"method": "r²SCAN", "program": "dft", "energy_above_hull_meV_per_atom": 114, "magnetic_order": "ferromagnetic", "kind_of_order_is_decided_in_this_method": false}, "notes_on_the_results": {"notes": ["The plasma frequency is 2.85 eV along c, 2.39 along a and 2.15 along b, with a root mean square of 2.48.", "The resistivity times λ is 23.0 × 10⁻¹⁶ Ω m² along c, 30.1 along a and 38.3 along b, with a harmonic mean of 29.2.", "The mean plasma frequency is 1.74 eV for the majority spin and 1.77 eV for the minority spin, which add in squares. In these sums the two spins have 0.30 and 0.26 states per eV and atom, with root-mean-square velocities of 3.09 and 3.38 × 10⁵ m/s. With one relaxation time, the current's spin polarisation is 1%, in favour of the minority spin.", "The remaining notes are on the crystal's structure and ground state.", "The magnetic order is undecided, since no order with opposed spins was tried. DFT often gives a metal weak moments that the real one lacks, so this one's may not be real."]}, "run_times": {"this_property": ["r²SCAN single point with band energies, 10 runs (16 atoms, 240 k-points, spin-polarised): from 21 s (bands at 45 k-points) to 3.6 min (bands at 836 k-points) on 16 vCPUs, summing to 18 min.", "BoltzTraP2, band interpolation and Boltzmann transport, 5 runs (16 atoms, 15 bands): from 3 s (45 irreducible k-points) to 18 s (1,672 irreducible k-points) on 4 vCPUs (AMD EPYC), summing to 36 s.", "Together these used 4.9 vCPU-hours."]}}